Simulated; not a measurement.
{"material": "amorphous Si₁₆Te₅₇.₁Se₂₆.₉", "family": "chalcogenide glasses", "design": {"Ge": 0, "As": 0, "Sb": 0, "Si": 16, "Ga": 0, "chalcogens": {"Te": 68, "Se": 32}}, "nominal_atomic_percent": {"Si": 16, "Te": 57.12, "Se": 26.88}, "method": "One small cell of this glass, which a learned potential quenched from the melt. r²SCAN-D3 in the DFT code relaxed the atoms without spin, in a cell whose volume the potential had set, and HSE06 was run on the result. A gap lies between a cell's highest filled and lowest empty levels at Γ. The gap without tail states leaves about four orbitals per hundred atoms out of each band. The formation energy is from the elements' crystals, with no correction. The quench is many orders of magnitude faster than any real melt's, and the glass has no hydrogen or pores, so a deposited film may be denser or lighter. This composition may crystallise or unmix when it is really melted. In tests r²SCAN-D3 lowered the potential's resting cells by 20 to 75 meV/atom, so the potential's structures are approximate.", "check_against_measurements": "None of these values has been checked against measurements.", "atoms_in_the_cell": {"Se": 21, "Si": 13, "Te": 45}, "shows_crystalline_order": false, "formation_energy_ev_per_atom": -0.073, "r2scan_gap_ev": 0.143, "r2scan_gap_without_tail_states_ev": 1.175, "hse06_gap_ev": 0.281, "hse06_gap_without_tail_states_ev": 1.564, "relaxation": {"converged": true, "steps": 26, "energy_change_ev": -3.264, "largest_force_left_ev_per_angstrom": 0.051}, "structure_from_the_learned_potential": {"cubic_cell_side_angstrom": 14.077, "positions_angstrom": {"Se": [[6.917, 5.066, 7.686], [13.564, 9.991, 13.74], [9.191, 12.436, 5.659], [4.76, 6.393, 1.916], [11.793, 9.929, 4.829], [2.423, 10.012, 10.927], [2.614, 13.634, 10.084], [4.566, 4.172, 4.764], [5.314, 7.958, 5.247], [11.552, 6.74, 13.623], [5.075, 4.723, 10.969], [13.061, 8.995, 10.17], [8.855, 8.543, 6.693], [13.121, 12.732, 11.275], [7.916, 5.973, 3.96], [7.253, 1.812, 5.866], [1.021, 7.067, 12.643], [1.886, 12.633, 13.78], [8.257, 9.707, 3.441], [13.902, 11.974, 7.923], [4.455, 2.11, 7.938]], "Si": [[9.584, 10.175, 5.255], [0.379, 13.48, 9.574], [13.535, 7.737, 0.095], [5.769, 3.423, 6.574], [5.632, 6.06, 4.004], [0.51, 9.17, 11.872], [12.625, 11.194, 9.659], [4.064, 12.686, 0.424], [9.199, 12.691, 7.918], [5.762, 0.491, 6.975], [5.197, 5.878, 8.982], [2.84, 12.093, 11.769], [7.577, 8.055, 4.86]], "Te": [[0.931, 1.239, 6.258], [13.923, 13.122, 3.211], [6.689, 12.885, 8.754], [5.286, 12.18, 12.37], [2.925, 5.669, 7.935], [5.694, 8.315, 9.381], [1.333, 3.136, 2.555], [10.094, 1.947, 12.751], [8.012, 7.43, 10.603], [4.514, 13.0, 5.451], [2.817, 0.827, 3.603], [10.131, 10.826, 9.326], [4.547, 0.924, 1.303], [13.242, 2.863, 11.837], [2.666, 3.924, 10.506], [5.858, 4.295, 0.862], [10.441, 4.543, 6.255], [9.929, 2.741, 2.897], [9.774, 9.494, 13.596], [8.399, 0.738, 10.728], [1.905, 8.135, 6.265], [0.542, 3.744, 5.206], [13.309, 1.331, 1.633], [12.384, 4.364, 0.406], [8.916, 4.469, 11.913], [12.077, 5.425, 3.038], [13.324, 7.501, 6.614], [7.33, 1.209, 0.005], [1.459, 10.642, 4.803], [10.193, 0.822, 8.613], [8.769, 12.084, 13.593], [11.012, 4.608, 8.936], [8.237, 0.617, 2.534], [1.718, 2.795, 12.903], [11.115, 13.395, 0.281], [8.434, 5.236, 0.456], [13.652, 5.406, 8.423], [2.429, 9.63, 2.459], [11.651, 11.63, 2.659], [7.319, 8.409, 13.065], [14.012, 1.816, 8.935], [5.489, 10.879, 7.049], [0.004, 7.354, 2.531], [4.824, 11.014, 2.137], [10.983, 2.006, 5.374]]}}, "structure_relaxed_by_dft": {"cubic_cell_side_angstrom": 14.077, "positions_angstrom": {"Se": [[6.748, 5.065, 7.804], [13.824, 10.178, 13.885], [9.474, 12.41, 6.057], [4.987, 6.406, 1.754], [11.855, 9.891, 4.918], [2.599, 9.956, 11.239], [2.53, 13.5, 9.837], [4.886, 4.033, 4.488], [5.341, 7.887, 5.072], [11.719, 7.199, 0.376], [4.614, 5.161, 10.904], [13.022, 9.004, 10.401], [8.891, 8.46, 6.804], [13.217, 12.793, 11.321], [8.095, 6.091, 3.944], [7.604, 1.996, 6.115], [0.975, 7.08, 12.748], [2.02, 12.894, 13.692], [8.263, 9.917, 3.691], [13.476, 11.906, 7.947], [4.374, 1.934, 7.448]], "Si": [[9.695, 10.156, 5.465], [0.275, 13.432, 9.439], [13.861, 7.968, 0.43], [5.844, 3.443, 6.491], [5.812, 6.008, 3.835], [0.585, 9.209, 12.004], [12.477, 11.156, 9.872], [4.217, 12.758, 0.31], [9.234, 12.664, 8.284], [6.013, 0.522, 6.733], [4.815, 5.927, 8.757], [2.874, 12.187, 11.674], [7.623, 8.118, 4.919]], "Te": [[1.036, 0.47, 5.921], [12.76, 13.147, 3.817], [6.626, 13.004, 8.719], [5.331, 12.573, 12.135], [2.806, 5.273, 7.45], [5.194, 8.437, 8.957], [1.15, 2.322, 2.494], [10.447, 1.961, 12.91], [7.385, 7.821, 10.468], [5.581, 12.974, 4.836], [3.097, 0.374, 3.731], [9.973, 10.761, 9.77], [4.894, 0.849, 1.433], [13.226, 2.734, 11.291], [2.437, 3.88, 10.206], [6.127, 4.359, 0.688], [10.487, 4.336, 6.106], [10.361, 2.84, 2.896], [8.48, 9.197, 0.083], [7.664, 1.374, 10.118], [1.956, 8.268, 6.347], [0.47, 3.152, 5.005], [12.96, 0.653, 1.569], [12.602, 4.846, 0.87], [9.486, 4.474, 12.105], [13.094, 5.623, 3.563], [13.392, 7.315, 6.52], [7.815, 1.347, 13.806], [1.774, 10.86, 5.281], [10.128, 0.832, 8.987], [8.269, 12.061, 0.116], [11.04, 4.881, 8.715], [8.087, 1.27, 2.547], [1.526, 2.589, 12.623], [10.951, 12.633, 14.008], [8.728, 5.271, 0.557], [13.81, 5.489, 8.651], [1.96, 10.624, 2.555], [11.419, 11.07, 2.445], [6.239, 8.414, 12.903], [13.924, 1.716, 8.647], [5.51, 10.957, 6.768], [0.785, 7.713, 2.757], [4.626, 10.689, 1.729], [11.007, 1.612, 5.273]]}}, "run_times": ["a learned potential's quench at 0.5 K/ps in LAMMPS, 4 melts to a run, 4 runs (399 to 401 atoms): 5,799 to 6,095 s each on 4 vCPUs (AMD EPYC).", "a learned potential's quench of 6 small cells in LAMMPS (81 atoms): 254 s on 4 vCPUs (AMD EPYC).", "r²SCAN-D3 relaxation, 6 runs (79 to 82 atoms): 278 to 534 s each on 16 vCPUs (AMD EPYC).", "r²SCAN-D3 single point, 6 runs (79 to 82 atoms): 10 to 19 s each on 16 vCPUs (AMD EPYC).", "HSE06 single point, 6 runs (79 to 82 atoms): 35 to 66 s each on 16 vCPUs (AMD EPYC)."]}